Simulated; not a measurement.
{"series": "Adsorption of WCl5 on wurtzite ZnO(10-10)", "what_changes": "how the surface is ended", "about": "These values are gathered from the members' own records, and the series may have further members that aren't given here. A pair of members is compared in the methods that have both. The methods disagree on it if two put it in opposite orders, each by more than any stated margin, and it's otherwise too close to tell if one is within that margin. Signs are counted likewise. A percentage is null where the mean size is within the margin. Agreement between methods doesn't show that they're right.", "quantities": [{"quantity": "adsorption energy, in eV", "methods_and_checks": ["Plane-wave PAW DFT, with one adsorbate in a periodic slab's cell. A learned potential proposed the poses, r²SCAN+rVV10 relaxed the best, and the other functionals took its lowest structure, which they relaxed again on metals and left as it was elsewhere, so another form may be lower in them. Each value is for the lowest structure found in which the adsorbate stays whole, counted from the clean slab and the free adsorbate, and is negative for binding. A member that reacted in every start, or in effect in its lowest structure, is missing. Reactions weren't searched for and no barrier was calculated, so a member with no remark on a lower product may be only metastable too. Members can also differ in their cell, as each one's coverage shows, and unlike surfaces in their slab's thickness and in how fully they're ended."], "members": [{"member": "bare wurtzite ZnO(10-10)", "note": "0.7 per nm²; W bonded to the surface's O at 1.88 Å, with 1 Zn–O bond of the slab opened; its class is unchecked against measurements", "r²SCAN+rVV10": -3.77, "rev-vdW-DF2": -3.24, "RPBE-D3": -3.16, "HSE06-D3": -3.93, "ωB97M-V": -4.0}, {"member": "fluorinated wurtzite ZnO(10-10), with 11.9 F per nm²", "note": "0.7 per nm²; W bonded to the surface's O at 1.83 Å, with 1 W–Cl bond much stretched, with 1 Zn–O and 1 Zn–F bonds of the slab opened; counted from a metastable form of the clean slab; the search also met a lower product of a reaction, at -2.42 eV in r²SCAN+rVV10; its class is unchecked against measurements; its own record has a doubt", "r²SCAN+rVV10": -2.27, "rev-vdW-DF2": -1.31, "RPBE-D3": -0.82, "HSE06-D3": -2.02, "ωB97M-V": -2.19}, {"member": "hydroxylated wurtzite ZnO(10-10), with 3.0 terminal OH, 3.0 bridging OH and 3.0 H₂O per nm²", "note": "0.7 per nm²; W bonded to the surface's O at 1.77 Å, hydrogen-bonded, with 2 O–H bonds of the slab opened; its class is unchecked against measurements", "r²SCAN+rVV10": -3.05, "rev-vdW-DF2": -2.54, "RPBE-D3": -2.65, "HSE06-D3": -3.21, "ωB97M-V": -3.26}], "agreement": {"margin": 0.05, "all methods": {"on_each_member's_sign": {"agree": 3, "disagree": 0}, "on_each_pair's_order": {"agree": 3, "disagree": 0}}, "rev-vdW-DF2 against r²SCAN+rVV10": {"on_each_member's_sign": {"agree": 3, "disagree": 0}, "on_each_pair's_order": {"agree": 3, "disagree": 0}, "mean_difference": 0.667, "mean_absolute_difference_as_percent_of_the_mean_size": 22.0, "mean_absolute_difference_in_changes_between_members_as_percent_of_their_mean_size": 30.0}, "RPBE-D3 against r²SCAN+rVV10": {"on_each_member's_sign": {"agree": 3, "disagree": 0}, "on_each_pair's_order": {"agree": 3, "disagree": 0}, "mean_difference": 0.82, "mean_absolute_difference_as_percent_of_the_mean_size": 27.1, "mean_absolute_difference_in_changes_between_members_as_percent_of_their_mean_size": 70.0}, "HSE06-D3 against r²SCAN+rVV10": {"on_each_member's_sign": {"agree": 3, "disagree": 0}, "on_each_pair's_order": {"agree": 3, "disagree": 0}, "mean_difference": -0.0233, "mean_absolute_difference_as_percent_of_the_mean_size": 6.3, "mean_absolute_difference_in_changes_between_members_as_percent_of_their_mean_size": 27.3}, "ωB97M-V against r²SCAN+rVV10": {"on_each_member's_sign": {"agree": 3, "disagree": 0}, "on_each_pair's_order": {"agree": 3, "disagree": 0}, "mean_difference": -0.12, "mean_absolute_difference_as_percent_of_the_mean_size": 5.7, "mean_absolute_difference_in_changes_between_members_as_percent_of_their_mean_size": 20.7}}}]}